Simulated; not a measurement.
{"series": "The cleavage of wurtzite InP", "what_changes": "the plane", "about": "These values are gathered from the members' own records, and the series may have further members that aren't given here. A pair of members is compared in the methods that have both. The methods disagree on it if two put it in opposite orders, each by more than any stated margin, and it's otherwise too close to tell if one is within that margin. Signs are counted likewise. A percentage is null where the mean size is within the margin. Agreement between methods doesn't show that they're right.", "quantities": [{"quantity": "the lowest relaxed work of separation, in J/m²", "methods_and_checks": ["The work of separation is the energy to part the crystal at a cut, per unit area, and so is the sum of the two new faces' energies. The rigid one moves the two sides apart with no atom relaxed, and the traction is its slope with the opening. r²SCAN relaxed a member in VASP 6.6.1 (a patched build), and any other functional is a single point on its structures, strained to its own lattice but for HSE06 and r²SCAN+rVV10. On the cases calculated so far, the main method missed its check against published measurements, most of them taken from abstracts or at second hand: Griffith's toughness was off by 31% (0.18 MPa√m) at the median of 37 measured planes of brittle crystals, and too low in 25, and the order was right in 92% of the pairs whose measurements differ by over 30%. The plane of lowest toughness was one that is seen to cleave most readily in 36 of 47 crystals."], "members": [{"member": "(0 0 0 1)", "note": "The narrow slab relaxed without the dipole correction, though its faces' levels differ by 1.4 eV. With it its ions would move a little, and those levels with them. The cut's two faces differ, and charge or a field can pass between them through so thin a slab. The work may then depend on its thickness. The rigid cut has no gap, as is usual for a polar cut, whose work may be much lower with a stepped cut in a larger cell than was searched. ", "r2SCAN": 1.763, "PBEsol": 1.64, "r2SCAN+rVV10": 1.993, "HSE06": 1.729}, {"member": "(1 0 -1 0)", "r2SCAN": 1.262, "PBEsol": 1.204, "r2SCAN+rVV10": 1.496, "HSE06": 1.199}], "agreement": {"margin": 0.03, "all methods": {"on_each_member's_sign": {"agree": 2, "disagree": 0}, "on_each_pair's_order": {"agree": 1, "disagree": 0}}, "PBEsol against r2SCAN": {"on_each_member's_sign": {"agree": 2, "disagree": 0}, "on_each_pair's_order": {"agree": 1, "disagree": 0}, "mean_difference": -0.0905, "mean_absolute_difference_as_percent_of_the_mean_size": 6.0, "mean_absolute_difference_in_changes_between_members_as_percent_of_their_mean_size": 13.0}, "r2SCAN+rVV10 against r2SCAN": {"on_each_member's_sign": {"agree": 2, "disagree": 0}, "on_each_pair's_order": {"agree": 1, "disagree": 0}, "mean_difference": 0.232, "mean_absolute_difference_as_percent_of_the_mean_size": 15.3, "mean_absolute_difference_in_changes_between_members_as_percent_of_their_mean_size": 0.8}, "HSE06 against r2SCAN": {"on_each_member's_sign": {"agree": 2, "disagree": 0}, "on_each_pair's_order": {"agree": 1, "disagree": 0}, "mean_difference": -0.0485, "mean_absolute_difference_as_percent_of_the_mean_size": 3.2, "mean_absolute_difference_in_changes_between_members_as_percent_of_their_mean_size": 5.8}}}, {"quantity": "the rigid work of separation, in J/m²", "methods_and_checks": ["The work of separation is the energy to part the crystal at a cut, per unit area, and so is the sum of the two new faces' energies. The rigid one moves the two sides apart with no atom relaxed, and the traction is its slope with the opening. r²SCAN relaxed a member in VASP 6.6.1 (a patched build), and any other functional is a single point on its structures, strained to its own lattice but for HSE06 and r²SCAN+rVV10. On the cases calculated so far, the main method missed its check against published measurements, most of them taken from abstracts or at second hand: Griffith's toughness was off by 31% (0.18 MPa√m) at the median of 37 measured planes of brittle crystals, and too low in 25, and the order was right in 92% of the pairs whose measurements differ by over 30%. The plane of lowest toughness was one that is seen to cleave most readily in 36 of 47 crystals."], "members": [{"member": "(0 0 0 1)", "note": "The narrow slab relaxed without the dipole correction, though its faces' levels differ by 1.4 eV. With it its ions would move a little, and those levels with them. The cut's two faces differ, and charge or a field can pass between them through so thin a slab. The work may then depend on its thickness. The rigid cut has no gap, as is usual for a polar cut, whose work may be much lower with a stepped cut in a larger cell than was searched. ", "r2SCAN": 2.65, "PBEsol": 2.6, "r2SCAN+rVV10": 2.88}, {"member": "(1 0 -1 0)", "r2SCAN": 2.02, "PBEsol": 1.943, "r2SCAN+rVV10": 2.26}], "agreement": {"margin": 0.03, "all methods": {"on_each_member's_sign": {"agree": 2, "disagree": 0}, "on_each_pair's_order": {"agree": 1, "disagree": 0}}, "PBEsol against r2SCAN": {"on_each_member's_sign": {"agree": 2, "disagree": 0}, "on_each_pair's_order": {"agree": 1, "disagree": 0}, "mean_difference": -0.0635, "mean_absolute_difference_as_percent_of_the_mean_size": 2.7, "mean_absolute_difference_in_changes_between_members_as_percent_of_their_mean_size": 4.3}, "r2SCAN+rVV10 against r2SCAN": {"on_each_member's_sign": {"agree": 2, "disagree": 0}, "on_each_pair's_order": {"agree": 1, "disagree": 0}, "mean_difference": 0.235, "mean_absolute_difference_as_percent_of_the_mean_size": 10.1, "mean_absolute_difference_in_changes_between_members_as_percent_of_their_mean_size": 1.6}}}, {"quantity": "the peak of the rigid traction, in GPa", "methods_and_checks": ["The work of separation is the energy to part the crystal at a cut, per unit area, and so is the sum of the two new faces' energies. The rigid one moves the two sides apart with no atom relaxed, and the traction is its slope with the opening. r²SCAN relaxed a member in VASP 6.6.1 (a patched build), and any other functional is a single point on its structures, strained to its own lattice but for HSE06 and r²SCAN+rVV10. On the cases calculated so far, the main method missed its check against published measurements, most of them taken from abstracts or at second hand: Griffith's toughness was off by 31% (0.18 MPa√m) at the median of 37 measured planes of brittle crystals, and too low in 25, and the order was right in 92% of the pairs whose measurements differ by over 30%. The plane of lowest toughness was one that is seen to cleave most readily in 36 of 47 crystals."], "members": [{"member": "(0 0 0 1)", "note": "The narrow slab relaxed without the dipole correction, though its faces' levels differ by 1.4 eV. With it its ions would move a little, and those levels with them. The cut's two faces differ, and charge or a field can pass between them through so thin a slab. The work may then depend on its thickness. The rigid cut has no gap, as is usual for a polar cut, whose work may be much lower with a stepped cut in a larger cell than was searched. ", "r2SCAN": 15.8, "PBEsol": 15.3, "r2SCAN+rVV10": 16.5}, {"member": "(1 0 -1 0)", "r2SCAN": 13.8, "PBEsol": 13.5, "r2SCAN+rVV10": 14.4}], "agreement": {"margin": 0.3, "all methods": {"on_each_member's_sign": {"agree": 2, "disagree": 0}, "on_each_pair's_order": {"agree": 1, "disagree": 0}}, "PBEsol against r2SCAN": {"on_each_member's_sign": {"agree": 2, "disagree": 0}, "on_each_pair's_order": {"agree": 1, "disagree": 0}, "mean_difference": -0.4, "mean_absolute_difference_as_percent_of_the_mean_size": 2.7, "mean_absolute_difference_in_changes_between_members_as_percent_of_their_mean_size": 10.0}, "r2SCAN+rVV10 against r2SCAN": {"on_each_member's_sign": {"agree": 2, "disagree": 0}, "on_each_pair's_order": {"agree": 1, "disagree": 0}, "mean_difference": 0.65, "mean_absolute_difference_as_percent_of_the_mean_size": 4.4, "mean_absolute_difference_in_changes_between_members_as_percent_of_their_mean_size": 5.0}}}, {"quantity": "Griffith's toughness at its least, in MPa√m", "methods_and_checks": ["The work of separation is the energy to part the crystal at a cut, per unit area, and so is the sum of the two new faces' energies. The rigid one moves the two sides apart with no atom relaxed, and the traction is its slope with the opening. r²SCAN relaxed a member in VASP 6.6.1 (a patched build), and any other functional is a single point on its structures, strained to its own lattice but for HSE06 and r²SCAN+rVV10. On the cases calculated so far, the main method missed its check against published measurements, most of them taken from abstracts or at second hand: Griffith's toughness was off by 31% (0.18 MPa√m) at the median of 37 measured planes of brittle crystals, and too low in 25, and the order was right in 92% of the pairs whose measurements differ by over 30%. The plane of lowest toughness was one that is seen to cleave most readily in 36 of 47 crystals."], "members": [{"member": "(0 0 0 1)", "note": "The narrow slab relaxed without the dipole correction, though its faces' levels differ by 1.4 eV. With it its ions would move a little, and those levels with them. The cut's two faces differ, and charge or a field can pass between them through so thin a slab. The work may then depend on its thickness. The rigid cut has no gap, as is usual for a polar cut, whose work may be much lower with a stepped cut in a larger cell than was searched. ", "r2SCAN": 0.424}, {"member": "(1 0 -1 0)", "r2SCAN": 0.344}]}]}